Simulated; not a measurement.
{"property": "energy of slip along a plane", "host": "AlSb", "host_structure": "zinc-blende", "slip": "slip by 1/2[1 -1 0] on (1 1 1), in the shuffle set", "condition": "2×10²⁰ free holes per cm³", "series": ["The slip by 1/2[1 -1 0] on (1 1 1), in the shuffle set in zinc-blende AlSb, by free carriers"], "definition": "It's the generalised stacking-fault energy: the excess over the perfect crystal, for each unit of area, as the crystal above a plane slips on that below. Its highest value is the unstable fault energy, and isn't a dislocation's Peierls barrier. On the straight path the atoms and the cell relax only along the normal. Its second half mirrors its first. On the free path they also relax sideways, at right angles to the vector. No atom relaxes along the vector, and the plane keeps its smallest cell, so a lower route may exist. The carriers have a uniform background of opposite charge in place of dopants, in the neutral crystal's lattice. The smearing weakens their binding, and a deep level can draw only on the carriers of this short cell.", "method": "r²SCAN, with plane waves and PAW, in a leaning periodic cell of 12 atoms with no vacuum, and one slip plane in its 21 Å. The learned potential PET-MAD mapped 165 shifts, up to 1.5 Å to either side of the straight path, in the unstrained neutral crystal. Its lowest route gave the free path's starts. The plane waves faded out smoothly about a cutoff of 300 eV, with Gaussian smearing of 0.1 eV, and energies are taken to zero width. It was relaxed on 9×9×1 (generalised) k-points, and its energy is on 19×19×2 (generalised). The DFT code's search for lower electronic states ran on each final structure, and included magnetic ones. HSE06, PBEsol and LDA repeated the highest points as single points on r²SCAN's structures, at 300, 300 and 300 eV. The structures were scaled by 0.997 for PBEsol and 0.989 for LDA, which brings the pure host to that functional's own volume. HSE06 took the coarser mesh, and its energies add r²SCAN's change from that to the finer one. There is no spin–orbit coupling, and no vibration or temperature. Neighbours are listed out to 3.26 Å, or to 1.22 times the nearest one's distance if that is more.", "known_errors": "The energy of slip hasn't been checked against measurements. Cells half as long again moved six curves' tops by 0.3% on average. A search on a wider grid, with about four times the points, found no lower unbroken path for any of 20 curves drawn at random. The effect of strain or of carriers hasn't been checked against measurements.", "geometry_r2SCAN": {"vector_in_the_printed_cells_ang": [2.184, -3.783, 0.0], "its_length_ang": 4.368, "gap_between_the_atomic_planes_ang": 2.675}, "straight_path": {"highest_energy_mJ_per_m2": {"r2SCAN": 1001, "HSE06": 1008, "PBEsol": 808, "LDA": 839}, "agreement": "The methods agree on the sign. They span 200, or 22% of their mean size.", "its_share_of_the_vector": 0.5, "steepest_slope_r2SCAN_GPa": 7.88, "curve_r2SCAN": {"share_of_the_vector": [0.062, 0.125, 0.188, 0.25, 0.312, 0.375, 0.438, 0.5], "energy_mJ_per_m2": [21.4, 86.3, 196, 351, 547, 759, 932, 1001], "restoring_stress_GPa": [1.57, 3.2, 4.87, 6.49, 7.68, 7.49, 4.74, 0.0], "expansion_along_the_normal_ang": [0.0, 0.0, -0.02, -0.04, -0.05, -0.05, -0.05, -0.04], "shortest_distance_across_the_plane_ang": ["Al–Sb 2.68", "Al–Sb 2.69", "Al–Sb 2.72", "Al–Sb 2.77", "Al–Sb 2.84", "Al–Sb 2.94", "Al–Sb 3.08", "Al–Sb 3.25"]}, "at_the_highest_point_r2SCAN": {"on_the_coarser_mesh_mJ_per_m2": 1006, "nearest_inequivalent_atoms": [{"element": "Al", "height_ang": -4.9, "neighbours_ang": "3 Sb at 2.673, 1 Sb at 2.694", "bader_charge_e": 1.8}, {"element": "Sb", "height_ang": -2.21, "neighbours_ang": "1 Al at 2.694, 3 Al at 2.716", "bader_charge_e": -1.68}, {"element": "Al", "height_ang": -1.2, "neighbours_ang": "3 Sb at 2.716, 2 Sb at 3.250", "bader_charge_e": 1.57}, {"element": "Sb", "height_ang": 1.2, "neighbours_ang": "3 Al at 2.709, 2 Al at 3.250", "bader_charge_e": -1.6}, {"element": "Al", "height_ang": 2.19, "neighbours_ang": "1 Sb at 2.676, 3 Sb at 2.709", "bader_charge_e": 1.75}, {"element": "Sb", "height_ang": 4.87, "neighbours_ang": "4 Al at 2.675", "bader_charge_e": -1.81}], "cell_ang": [[4.368, 0.0, 0.0], [2.184, 3.783, 0.0], [-1.092, 1.892, 21.361]], "atoms_ang": ["Sb 2.184 3.783 1.355", "Al 2.184 1.261 2.243", "Sb 2.184 1.261 4.922", "Al 4.368 2.522 5.809", "Sb 4.368 2.522 8.502", "Al 2.184 3.783 9.509", "Sb 3.276 1.892 11.917", "Al 1.092 3.153 12.906", "Sb 1.092 3.153 15.583", "Al 3.276 4.414 16.472", "Sb 3.276 4.414 19.148", "Al 3.276 1.892 20.040"]}}, "free_path": {"highest_energy_mJ_per_m2": {"r2SCAN": 922, "HSE06": 930, "PBEsol": 726, "LDA": 753}, "agreement": "The methods agree on the sign. They span 204, or 24% of their mean size.", "its_share_of_the_vector": 0.5, "curve_r2SCAN": {"share_of_the_vector": [0.062, 0.125, 0.188, 0.25, 0.312, 0.375, 0.438, 0.5, 0.562, 0.625, 0.688, 0.75, 0.812, 0.875, 0.938], "energy_mJ_per_m2": [21.4, 85.9, 194, 344, 528, 719, 867, 922, 867, 719, 528, 344, 194, 85.9, 21.4], "restoring_stress_GPa": [1.57, 3.16, 4.74, 6.18, 7.07, 6.54, 3.89, 0.0, -3.89, -6.54, -7.08, -6.18, -4.74, -3.16, -1.57], "expansion_along_the_normal_ang": [0.0, -0.01, -0.03, -0.05, -0.07, -0.1, -0.11, -0.11, -0.11, -0.1, -0.07, -0.05, -0.03, -0.01, 0.0], "move_to_the_side_ang": [-0.02, -0.03, -0.1, -0.16, -0.27, -0.39, -0.5, -0.54, -0.5, -0.39, -0.28, -0.14, -0.1, -0.03, -0.02], "shortest_distance_across_the_plane_ang": ["Al–Sb 2.68", "Al–Sb 2.69", "Al–Sb 2.72", "Al–Sb 2.76", "Al–Sb 2.82", "Al–Sb 2.92", "Al–Sb 3.05", "Al–Sb 3.21", "Al–Sb 3.05", "Al–Sb 2.92", "Al–Sb 2.83", "Al–Sb 2.76", "Al–Sb 2.72", "Al–Sb 2.69", "Al–Sb 2.68"]}, "at_the_highest_point_r2SCAN": {"on_the_coarser_mesh_mJ_per_m2": 927, "nearest_inequivalent_atoms": [{"element": "Al", "height_ang": -4.85, "neighbours_ang": "2 Sb at 2.673, 1 Sb at 2.679, 1 Sb at 2.690", "bader_charge_e": 1.81}, {"element": "Sb", "height_ang": -2.17, "neighbours_ang": "1 Al at 2.660, 1 Al at 2.690, 2 Al at 2.741", "bader_charge_e": -1.69}, {"element": "Al", "height_ang": -1.17, "neighbours_ang": "1 Sb at 2.660, 2 Sb at 2.741, 2 Sb at 3.213", "bader_charge_e": 1.58}, {"element": "Sb", "height_ang": 1.17, "neighbours_ang": "1 Al at 2.682, 2 Al at 2.736, 2 Al at 3.213", "bader_charge_e": -1.61}, {"element": "Al", "height_ang": 2.18, "neighbours_ang": "1 Sb at 2.672, 1 Sb at 2.682, 2 Sb at 2.736", "bader_charge_e": 1.75}, {"element": "Sb", "height_ang": 4.85, "neighbours_ang": "4 Al at 2.674", "bader_charge_e": -1.81}], "cell_ang": [[4.368, 0.0, 0.0], [2.184, 3.783, 0.0], [-1.557, 1.623, 21.29]], "atoms_ang": ["Sb 2.320 3.862 1.390", "Al 2.319 1.339 2.279", "Sb 2.346 1.354 4.956", "Al 4.533 2.617 5.848", "Sb 4.335 2.503 8.528", "Al 2.100 3.735 9.528", "Sb 2.913 1.682 11.863", "Al 0.695 2.924 12.876", "Sb 0.755 2.958 15.547", "Al 2.938 4.218 16.437", "Sb 2.947 4.224 19.112", "Al 2.946 1.701 20.005"]}}, "perfect_crystal_r2SCAN": {"space_group": "F-43m (216)", "unstrained_cell_to_which_the_indices_refer": {"a_ang": 6.178, "b_ang": 6.178, "c_ang": 6.178, "alpha": 90.0, "beta": 90.0, "gamma": 90.0}, "bulk_modulus_at_fixed_shape_and_sites_GPa": 56, "unstrained_gap_eV": 1.5, "atoms": [{"element": "Sb", "neighbours_ang": "4 Al at 2.675", "bader_charge_e": -1.82}, {"element": "Al", "neighbours_ang": "4 Sb at 2.675", "bader_charge_e": 1.84}]}, "run_times": ["r²SCAN relaxation of the perfect crystal, in the DFT code (2 atoms): 8 s on 8 vCPUs (AMD EPYC).", "a search of paths of slip on the learned potential PET-MAD (8 atoms): 22 s on 16 vCPUs (AMD EPYC).", "r²SCAN single points of the perfect crystal, in the DFT code (12 atoms): 79 s on 8 vCPUs (Intel Xeon).", "r²SCAN relaxations and single points along a slip, in the DFT code, 3 runs (12 atoms): 44 to 2,392 s each on 16 vCPUs (AMD EPYC, Intel Xeon).", "HSE06 single points on r²SCAN's structures, in the DFT code (12 atoms): 184 s on 16 vCPUs (AMD EPYC 9755).", "PBEsol search for the perfect crystal's volume, in the DFT code (2 atoms): 4 s on 8 vCPUs (AMD EPYC).", "PBEsol single points on r²SCAN's structures, in the DFT code (12 atoms): 101 s on 16 vCPUs (AMD EPYC 9755).", "LDA search for the perfect crystal's volume, in the DFT code (2 atoms): 4 s on 8 vCPUs (AMD EPYC).", "LDA single points on r²SCAN's structures, in the DFT code (12 atoms): 117 s on 16 vCPUs (AMD EPYC 9755)."]}